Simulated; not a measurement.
{"material": "amorphous Mg₄₈Si₃₆Sr₁₆ oxynitride with 20% N", "family": "silicate, aluminate and oxynitride glasses", "design": {"Al": 0, "Mg": 48, "Sr": 16, "La": 0, "Y": 0, "Sc": 0, "Ta": 0, "Ti": 0, "nitrogen": 20}, "nominal_atomic_percent": {"Mg": 21.46, "Si": 16.1, "Sr": 7.15, "O": 44.23, "N": 11.06}, "method": "One small cell of this glass, which a learned potential quenched from the melt. r²SCAN in the DFT code relaxed the atoms without spin, in a cell whose volume the potential had set, and HSE06 was run on the result. A gap lies between a cell's highest filled and lowest empty levels at Γ, so tail and defect states count. The formation energy is from the elements' crystals and O₂ and N₂ molecules, with no correction. The quench is many orders of magnitude faster than any real melt's, and the glass has no hydrogen or pores, so a deposited film may be denser or lighter. This composition may crystallise, unmix or lose nitrogen when it is really melted.", "check_against_measurements": "None of these values has been checked against measurements.", "atoms_in_the_cell": {"Mg": 17, "N": 8, "O": 35, "Si": 12, "Sr": 6}, "shows_crystalline_order": false, "formation_energy_ev_per_atom": -2.595, "r2scan_gap_ev": 3.623, "hse06_gap_ev": 4.535, "relaxation": {"converged": true, "steps": 5, "energy_change_ev": -0.079, "largest_force_left_ev_per_angstrom": 0.043}, "structure_from_the_learned_potential": {"cubic_cell_side_angstrom": 10.015, "positions_angstrom": {"Mg": [[5.266, 2.724, 6.686], [3.118, 3.006, 9.436], [6.323, 9.011, 3.068], [8.934, 3.715, 2.143], [2.577, 1.452, 6.439], [3.716, 7.33, 3.357], [9.772, 4.633, 7.691], [8.079, 0.5, 1.047], [9.77, 2.95, 5.51], [4.38, 5.622, 1.117], [1.136, 6.134, 5.402], [2.889, 4.152, 6.401], [6.312, 3.086, 0.357], [0.996, 8.59, 8.671], [4.411, 6.952, 6.644], [6.351, 9.993, 6.043], [0.61, 9.422, 5.932]], "N": [[7.317, 0.552, 7.867], [9.629, 0.161, 9.572], [0.993, 6.747, 9.74], [3.66, 1.154, 2.943], [9.438, 2.572, 7.873], [3.267, 6.078, 5.007], [9.264, 9.814, 2.831], [7.773, 7.535, 3.425]], "O": [[7.847, 2.421, 1.196], [7.554, 8.588, 9.657], [1.655, 5.34, 7.474], [1.412, 2.142, 9.856], [8.951, 2.49, 3.671], [4.329, 4.573, 2.832], [6.643, 3.156, 8.392], [5.861, 8.241, 6.75], [4.55, 2.359, 0.695], [0.537, 4.913, 1.851], [7.206, 2.568, 6.081], [3.132, 7.393, 8.205], [4.531, 3.67, 5.19], [5.516, 6.982, 2.191], [5.992, 0.266, 1.574], [3.143, 5.01, 9.671], [2.351, 9.944, 5.081], [0.189, 7.523, 2.067], [6.006, 5.062, 9.955], [9.493, 0.828, 5.44], [0.174, 7.838, 4.722], [3.598, 9.887, 0.498], [1.724, 2.964, 5.367], [4.643, 0.988, 5.62], [9.6, 4.979, 5.759], [8.021, 5.435, 8.267], [3.556, 2.723, 7.602], [5.503, 5.344, 7.269], [4.595, 8.883, 4.024], [6.008, 5.729, 4.464], [7.136, 0.442, 4.254], [9.329, 8.497, 7.496], [1.378, 0.451, 7.692], [7.461, 4.999, 2.388], [2.68, 6.665, 1.897]], "Si": [[6.735, 6.272, 3.067], [8.726, 0.876, 4.031], [8.423, 9.44, 8.546], [4.447, 0.876, 1.453], [9.336, 8.161, 3.333], [6.496, 4.862, 8.414], [0.446, 1.437, 8.739], [3.788, 0.246, 4.383], [7.811, 2.14, 7.538], [4.477, 5.056, 4.396], [1.177, 6.359, 1.385], [2.285, 6.108, 8.809]], "Sr": [[2.271, 3.322, 3.071], [8.317, 6.516, 0.445], [7.834, 6.782, 6.102], [6.251, 2.685, 3.626], [1.411, 0.016, 1.535], [5.259, 8.994, 9.005]]}}, "structure_relaxed_by_dft": {"cubic_cell_side_angstrom": 10.015, "positions_angstrom": {"Mg": [[5.28, 2.76, 6.71], [3.128, 3.006, 9.44], [6.321, 9.022, 3.049], [8.931, 3.721, 2.146], [2.589, 1.459, 6.439], [3.705, 7.343, 3.367], [9.759, 4.633, 7.685], [8.082, 0.519, 1.046], [9.754, 2.939, 5.529], [4.394, 5.618, 1.119], [1.099, 6.116, 5.399], [2.881, 4.141, 6.411], [6.311, 3.087, 0.348], [1.012, 8.598, 8.657], [4.418, 6.948, 6.634], [6.342, 9.986, 6.042], [0.604, 9.444, 5.926]], "N": [[7.335, 0.549, 7.848], [9.63, 0.157, 9.567], [0.975, 6.739, 9.73], [3.687, 1.176, 2.951], [9.452, 2.572, 7.863], [3.255, 6.05, 5.015], [9.272, 9.815, 2.842], [7.764, 7.547, 3.45]], "O": [[7.833, 2.438, 1.209], [7.561, 8.561, 9.612], [1.644, 5.316, 7.48], [1.426, 2.124, 9.856], [8.98, 2.48, 3.666], [4.348, 4.567, 2.827], [6.653, 3.161, 8.4], [5.844, 8.24, 6.734], [4.558, 2.341, 0.674], [0.556, 4.893, 1.835], [7.226, 2.61, 6.08], [3.098, 7.39, 8.175], [4.519, 3.663, 5.191], [5.521, 6.97, 2.192], [5.997, 0.248, 1.526], [3.152, 5.022, 9.667], [2.357, 9.945, 5.07], [0.168, 7.497, 2.072], [6.022, 5.07, 9.96], [9.464, 0.831, 5.463], [0.183, 7.835, 4.726], [3.582, 9.87, 0.524], [1.712, 2.955, 5.391], [4.635, 0.985, 5.636], [9.575, 4.979, 5.762], [8.022, 5.443, 8.278], [3.562, 2.733, 7.611], [5.499, 5.343, 7.288], [4.603, 8.892, 4.013], [5.995, 5.748, 4.475], [7.13, 0.465, 4.239], [9.344, 8.501, 7.477], [1.381, 0.457, 7.685], [7.466, 5.009, 2.397], [2.672, 6.673, 1.902]], "Si": [[6.737, 6.274, 3.079], [8.731, 0.875, 4.04], [8.434, 9.436, 8.532], [4.451, 0.869, 1.447], [9.336, 8.163, 3.34], [6.506, 4.864, 8.417], [0.448, 1.437, 8.739], [3.801, 0.25, 4.385], [7.826, 2.141, 7.526], [4.474, 5.046, 4.393], [1.172, 6.352, 1.381], [2.272, 6.097, 8.8]], "Sr": [[2.269, 3.296, 3.114], [8.299, 6.525, 0.439], [7.81, 6.79, 6.107], [6.271, 2.705, 3.651], [1.416, 0.024, 1.528], [5.25, 8.987, 9.002]]}}, "run_times": ["a learned potential's quench at 7 K/ps in LAMMPS, 4 melts to a run, 4 runs (396 to 400 atoms): 2,886 to 5,282 s each on 4 vCPUs (AMD EPYC, Intel Xeon).", "a learned potential's quench of 6 small cells in LAMMPS (78 atoms): 278 s on 4 vCPUs (AMD EPYC).", "r²SCAN relaxation, 6 runs (76 to 85 atoms): 27 to 79 s each on 16 vCPUs (AMD EPYC, Intel Xeon).", "r²SCAN single point, 6 runs (76 to 85 atoms): 8 to 12 s each on 16 vCPUs (AMD EPYC).", "HSE06 single point, 6 runs (76 to 85 atoms): 20 to 36 s each on 16 vCPUs (AMD EPYC, Intel Xeon)."]}